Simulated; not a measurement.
{"material": "P6₃/mmc Zr(10-11) on I4₁/amd ZrSiO₄(100)", "family": "metals on semiconductors and insulators", "design": {"substrate": "ZrSiO4", "film": "Zr", "fit": 1}, "method": "One abrupt interface between two stoichiometric slabs in vacuum, at 0 K, with the film strained to the substrate. Indices are on the axes of each space group's standard setting. Each crystal was relaxed beforehand in r²SCAN+rVV10 in VASP. The learned potential PET-MAD ranked its faces and endings, and with D3 chose the arrangement, and but for magnetic metals and some other magnets set the film's thinning and inner displacements and each slab's far face, which DFT holds as they are. r²SCAN+rVV10 in our DFT code (PAW, 480 eV, dipole correction) relaxed up to 6 Å on each side of the interface, and the same atoms of each slab alone, for up to three pairs of endings. The values are those of the pair with the highest work of separation less the cost of its two cuts, which is the potential's less what the bare slabs gain in DFT. Band edges are those of the unstrained bulk crystals in HSE06, plus any spin–orbit shift from r²SCAN in VASP, lined up by the atoms' potentials in each slab's middle, and followed to the interface along any field there.", "check_against_measurements": {"summary": "The barriers were compared with published measurements on 249 pairs, whatever face was measured and with a pair's two barriers related by its measured gap, and were 0.45 eV off for electrons and 0.53 for holes (root mean square), with the largest misses on wide gaps. Their differences between two substrates under one metal beat predicting none, though for electrons only narrowly without the gaps of over 5 eV, but those between two metals on one substrate didn't: they were 0.44 eV off against 0.38, though 70% of those measured at 0.2 eV or more had the right sign. The works were compared with those of 62 pairs, mostly from liquid drops on ceramics or glass and then raised by 28% (the median by which the solid metals' calculated surface energies exceed their liquids' measured surface tensions), and were 0.76 J/m² too high on average, most of all on nitrides, SiC and diamond, and their differences were worse than predicting none (1.04 against 0.54 J/m²). The dipole is unchecked. Where two metals' barriers were calculated to differ by 0.65 eV or more, the measured difference was typically a third of that, so a ranking of metals is the calculation's, and may not hold in real contacts. The 25 electron barriers that were calculated at 0.6 eV or less, with 1.5 eV or more for holes, were 0.5 eV too low on average. About a fifth of the library was added after this comparison: most of its magnets, ordered alloys and semimetals, every crystal of over 24 atoms, and those with Pr, Nd or a noble gas. Eleven electron barriers with those metals, seven of them Cr's, were then 0.77 eV off, or 0.43 without Cr on BN, which was 2.2 eV too low. Three more were stopped unfinished.", "properties": {"electron barrier": {"bar": "missed, with an error in a change of substrate of 0.63 eV, against a bar of 0.40 and 1.31 for predicting no change", "least_change_taken_as_resolved": "0.65 eV"}, "hole barrier": {"bar": "missed, with an error in a change of substrate of 0.80 eV, against a bar of 0.40 and 1.71 for predicting no change", "least_change_taken_as_resolved": "0.8 eV"}}, "failed": {"a barrier's change between two metals on one substrate": "an error of 0.44 eV, against a bar of 0.40 and 0.38 for predicting no change", "work of separation": "an error in a change of 1.04 J/m², against a bar of 0.45 and 0.54 for predicting no change"}}, "known_limit": "Against measurements of liquid metals on crystals with a gap, this method's works of separation did worse than predicting no change. They are those of ideal, clean faces, and can be many times the measured ones, above all on diamond, SiC and nitrides.", "warnings": ["Nothing tests how far the two crystals would react in time, or whether this interface could be grown. Other faces, endings or oxygen contents can give very different values."], "substrate": {"formula": "ZrSiO4", "space_group": "I4_1/amd", "lattice_lengths_A": [6.605, 6.605, 5.99], "face": "(100)", "cells_in_the_ending": 1, "outer_planes_before_relaxing": "O₂, Zr₂Si₂O₄ at 1.2 Å, O₂ at 2.4 Å", "on_the_relaxed_bare_face": "each element's outermost atom lies at a depth of 0.0 Å for O, 1.1 Å for Si and 1.2 Å for Zr", "hse06_gap_eV": 6.49, "r2scan_rvv10_gap_without_spin_orbit_coupling_eV": 5.27, "spin_orbit_coupling_included": true, "bare_ionisation_energy_eV": 9.0, "bare_electron_affinity_eV": 2.51}, "film": {"formula": "Zr", "space_group": "P6_3/mmc", "lattice_lengths_A": [3.236, 3.236, 5.14], "face": "(10-11)", "cells_in_the_ending": 1, "outer_planes_before_relaxing": "Zr, Zr at 0.4 Å, Zr at 2.5 Å, Zr at 2.9 Å", "note": "The lattice lengths are the unstrained crystal's, and the bare levels the strained film's.", "bare_work_function_eV": 3.75}, "fit": "4 cells of Zr(10-11) on 2 of ZrSiO₄(100), with [1-210] along [010], in 79.1 Å² and 184 atoms; the film is strained by +2.3% and +2.1% in the plane and −2.0% along its normal", "values": {"electron_barrier_eV": 1.31, "hole_barrier_eV": 5.17, "work_of_separation_J_per_m2": 1.81, "shortest_distance_across_A": 2.27, "interface_dipole_eV": -0.08}, "standard_errors": {}, "definitions": {"electron_barrier_eV": "The substrate's conduction edge less the Fermi level.", "hole_barrier_eV": "The Fermi level less the substrate's valence edge.", "work_of_separation_J_per_m2": "The energy to part the interface into two relaxed slabs, with the film still strained.", "shortest_distance_across_A": "The shortest distance between an atom of the substrate and one of the film.", "interface_dipole_eV": "How far joining raises the film's levels against the substrate's, from where a common vacuum level puts them."}, "search": ["the learned potential PET-MAD, with D3's dispersion, relaxed 32 placings, and has a work of separation of 2.12 J/m² for this one", "ZrSiO₄ ends, before relaxing and in one cell of its face, in O₂, Zr₂Si₂O₄ at 1.2 Å, O₂ at 2.4 Å", "Zr ends, before relaxing and in one cell of its face, in Zr, Zr at 0.4 Å, Zr at 2.5 Å, Zr at 2.9 Å"], "other_endings": [], "bonding": "shortest distance across 2.27 Å (Zr–O, the film's atom first); contacts within 1.17 times their covalent radii and 0.7 Å of both atoms' shortest: Zr–O 20.2 per nm² at 2.27–2.76 Å, Zr–Si 5.1 per nm² at 3.05–3.14 Å, Zr–Zr 2.5 per nm² at 3.05 Å", "structure": {"cell_A": [[0.0, 6.605, 0.0], [-11.979, 0.0, 0.0], [0.0, 0.0, 44.8]], "symbols": "O O Zr Zr Si Si O O O O O O O O Zr Zr Si Si O O O O O O O O Zr Zr Si Si O O O O O O O O Zr Zr Si Si O O O O O O O O Zr Zr Si Si O O O O O O O O Zr Zr Si Si O O O O O O O O Zr Zr Si Si O O O O O O O O Zr Zr Si Si O O O O O O O O Zr Zr Si Si O O O O O O O O Zr Zr Si Si O O O O O O O O Zr Zr Si Si O O O O O O O O Zr Zr Si Si O O O O O O Zr Zr Zr Zr Zr Zr Zr Zr Zr Zr Zr Zr Zr Zr Zr Zr Zr Zr Zr Zr Zr Zr Zr Zr Zr Zr Zr Zr Zr Zr Zr Zr Zr Zr Zr Zr Zr Zr Zr Zr", "substrate_atoms": 144, "positions_from_the_learned_potential_A": [[-1.24, 3.3, 7.29], [-0.26, 6.6, 7.29], [-4.56, 6.6, 8.51], [-2.92, 3.3, 8.51], [-6.02, 3.3, 8.35], [-1.47, 6.6, 8.35], [-4.88, 2.11, 8.33], [-2.6, 1.19, 8.33], [-4.88, 4.49, 8.33], [-2.6, 5.41, 8.33], [-0.49, 6.6, 9.69], [-1.01, 3.3, 9.69], [-4.09, 6.6, 10.54], [-3.4, 3.3, 10.54], [-1.48, 3.3, 11.76], [-6.01, 6.61, 11.76], [-3.0, 6.6, 11.76], [-4.48, 3.3, 11.76], [-1.93, 5.38, 11.76], [-5.55, 4.52, 11.76], [-1.93, 1.22, 11.76], [-5.55, 2.08, 11.76], [-3.42, 3.3, 12.98], [-4.07, 0.0, 12.98], [-1.07, 3.3, 13.84], [-0.42, 0.0, 13.84], [-4.49, 0.0, 15.06], [-2.99, 3.3, 15.06], [-5.99, 3.3, 15.06], [-1.5, 0.0, 15.06], [-4.92, 2.08, 15.06], [-2.57, 1.22, 15.06], [-4.92, 4.52, 15.06], [-2.57, 5.39, 15.06], [-0.42, 0.0, 16.28], [-1.07, 3.3, 16.28], [-4.07, 0.0, 17.15], [-3.42, 3.3, 17.15], [-1.5, 3.3, 18.37], [-5.99, 0.0, 18.37], [-2.99, 0.0, 18.37], [-4.49, 3.3, 18.37], [-1.92, 5.39, 18.37], [-5.57, 4.52, 18.37], [-1.92, 1.22, 18.37], [-5.57, 2.08, 18.37], [-3.42, 3.3, 19.58], [-4.07, 0.0, 19.58], [-1.07, 3.3, 20.45], [-0.42, 0.0, 20.45], [-4.51, 6.6, 21.6], [-3.0, 3.3, 21.63], [-6.0, 3.3, 21.67], [-1.52, 0.01, 21.63], [-4.93, 2.07, 21.69], [-2.59, 1.22, 21.65], [-4.91, 4.51, 21.69], [-2.57, 5.38, 21.68], [-0.47, 0.07, 22.86], [-1.01, 3.29, 22.95], [-4.12, 0.04, 23.76], [-3.41, 3.22, 23.79], [-1.47, 3.32, 25.04], [-6.03, 6.6, 24.88], [-3.03, 6.57, 24.93], [-4.42, 3.3, 25.03], [-1.94, 5.39, 24.77], [-5.52, 4.52, 25.12], [-1.98, 1.2, 25.17], [-5.46, 2.05, 25.22], [-3.37, 3.52, 26.27], [-4.0, 6.56, 26.27], [-7.23, 3.3, 7.29], [-6.25, 6.6, 7.29], [-10.55, 6.6, 8.51], [-8.91, 3.3, 8.51], [-0.03, 3.3, 8.35], [-7.46, 6.6, 8.35], [-10.87, 2.11, 8.33], [-8.59, 1.19, 8.33], [-10.87, 4.49, 8.33], [-8.59, 5.41, 8.33], [-6.48, 6.6, 9.69], [-7.0, 3.3, 9.69], [-10.08, 6.6, 10.54], [-9.39, 3.3, 10.54], [-7.47, 3.3, 11.76], [-0.02, 6.61, 11.76], [-8.99, 6.6, 11.76], [-10.47, 3.3, 11.76], [-7.92, 5.38, 11.76], [-11.54, 4.52, 11.76], [-7.92, 1.22, 11.76], [-11.54, 2.08, 11.76], [-9.41, 3.3, 12.98], [-10.06, 0.0, 12.98], [-7.06, 3.3, 13.84], [-6.41, 0.0, 13.84], [-10.48, 0.0, 15.06], [-8.98, 3.3, 15.06], [0.0, 3.3, 15.06], [-7.49, 0.0, 15.06], [-10.91, 2.08, 15.06], [-8.56, 1.22, 15.06], [-10.91, 4.52, 15.06], [-8.56, 5.39, 15.06], [-6.41, 0.0, 16.28], [-7.06, 3.3, 16.28], [-10.06, 0.0, 17.15], [-9.41, 3.3, 17.15], [-7.49, 3.3, 18.37], [0.0, 0.0, 18.37], [-8.98, 0.0, 18.37], [-10.48, 3.3, 18.37], [-7.91, 5.39, 18.37], [-11.56, 4.52, 18.37], [-7.91, 1.22, 18.37], [-11.56, 2.08, 18.37], [-9.41, 3.3, 19.58], [-10.06, 0.0, 19.58], [-7.06, 3.3, 20.45], [-6.41, 0.0, 20.45], [-10.5, 0.01, 21.6], [-8.99, 3.31, 21.63], [-0.01, 3.31, 21.67], [-7.51, 6.6, 21.63], [-10.9, 2.1, 21.69], [-8.56, 1.22, 21.68], [-10.92, 4.53, 21.69], [-8.58, 5.39, 21.65], [-6.46, 6.53, 22.86], [-7.0, 3.32, 22.95], [-10.11, 6.57, 23.76], [-9.4, 3.4, 23.79], [-7.46, 3.29, 25.05], [-0.04, 0.01, 24.88], [-9.02, 0.04, 24.93], [-10.4, 3.31, 25.02], [-7.97, 5.41, 25.17], [-11.45, 4.56, 25.22], [-7.93, 1.22, 24.76], [-11.51, 2.09, 25.12], [-9.36, 3.09, 26.27], [-10.0, 0.06, 26.27], [-2.57, 5.78, 37.51], [-5.91, 5.78, 37.06], [-3.84, 4.13, 35.29], [-7.13, 4.13, 34.77], [-5.25, 5.79, 32.83], [-2.5, 4.13, 32.39], [-6.64, 4.2, 30.36], [-3.89, 5.79, 30.08], [-2.17, 3.89, 28.18], [-5.13, 4.87, 27.54], [-8.56, 0.82, 37.51], [-11.9, 0.82, 37.06], [-9.83, 5.79, 35.29], [-1.14, 5.78, 34.77], [-11.24, 0.83, 32.83], [-8.49, 5.78, 32.39], [-0.65, 5.82, 30.35], [-9.87, 0.82, 30.08], [-8.02, 6.16, 27.77], [-11.42, 5.18, 27.57], [-2.57, 2.47, 37.51], [-5.91, 2.47, 37.06], [-3.84, 0.83, 35.29], [-7.13, 0.83, 34.77], [-5.25, 2.48, 32.83], [-2.5, 0.83, 32.39], [-6.64, 0.79, 30.35], [-3.94, 2.42, 30.05], [-2.04, 0.45, 27.78], [-5.44, 1.43, 27.57], [-8.56, 4.13, 37.51], [-11.9, 4.13, 37.06], [-9.83, 2.48, 35.29], [-1.14, 2.48, 34.77], [-11.24, 4.14, 32.83], [-8.49, 2.48, 32.39], [-0.65, 2.41, 30.35], [-9.92, 4.18, 30.05], [-8.16, 2.72, 28.19], [-11.13, 1.73, 27.54]], "relaxed_positions_A": [[-1.24, 3.3, 7.29], [-0.26, 6.6, 7.29], [-4.56, 6.6, 8.51], [-2.92, 3.3, 8.51], [-6.02, 3.3, 8.35], [-1.47, 6.6, 8.35], [-4.88, 2.11, 8.33], [-2.6, 1.19, 8.33], [-4.88, 4.49, 8.33], [-2.6, 5.41, 8.33], [-0.49, 6.6, 9.69], [-1.01, 3.3, 9.69], [-4.09, 6.6, 10.54], [-3.4, 3.3, 10.54], [-1.48, 3.3, 11.76], [-6.01, 6.61, 11.76], [-3.0, 6.6, 11.76], [-4.48, 3.3, 11.76], [-1.93, 5.38, 11.76], [-5.55, 4.52, 11.76], [-1.93, 1.22, 11.76], [-5.55, 2.08, 11.76], [-3.42, 3.3, 12.98], [-4.07, 0.0, 12.98], [-1.07, 3.3, 13.84], [-0.42, 0.0, 13.84], [-4.49, 0.0, 15.06], [-2.99, 3.3, 15.06], [-5.99, 3.3, 15.06], [-1.5, 0.0, 15.06], [-4.92, 2.08, 15.06], [-2.57, 1.22, 15.06], [-4.92, 4.52, 15.06], [-2.57, 5.39, 15.06], [-0.42, 0.0, 16.28], [-1.07, 3.3, 16.28], [-4.07, 0.0, 17.15], [-3.42, 3.3, 17.15], [-1.5, 3.3, 18.37], [-5.99, 0.0, 18.37], [-2.99, 0.0, 18.37], [-4.49, 3.3, 18.37], [-1.92, 5.39, 18.37], [-5.57, 4.52, 18.37], [-1.92, 1.22, 18.37], [-5.57, 2.08, 18.37], [-3.42, 3.3, 19.58], [-4.07, 0.0, 19.58], [-1.07, 3.3, 20.45], [-0.42, 0.0, 20.45], [-4.51, 6.6, 21.66], [-2.99, 3.3, 21.68], [-5.99, 3.3, 21.68], [-1.52, 0.01, 21.65], [-4.92, 2.08, 21.67], [-2.59, 1.22, 21.65], [-4.9, 4.51, 21.67], [-2.58, 5.39, 21.66], [-0.45, 0.06, 22.86], [-1.03, 3.3, 22.92], [-4.11, 0.05, 23.76], [-3.43, 3.25, 23.78], [-1.49, 3.36, 25.07], [-6.02, 6.59, 24.94], [-3.03, 6.58, 24.95], [-4.43, 3.31, 25.04], [-1.94, 5.41, 24.71], [-5.55, 4.5, 25.13], [-1.99, 1.22, 25.21], [-5.44, 2.05, 25.19], [-3.36, 3.56, 26.26], [-4.04, 6.5, 26.26], [-7.23, 3.3, 7.29], [-6.25, 6.6, 7.29], [-10.55, 6.6, 8.51], [-8.91, 3.3, 8.51], [-0.03, 3.3, 8.35], [-7.46, 6.6, 8.35], [-10.87, 2.11, 8.33], [-8.59, 1.19, 8.33], [-10.87, 4.49, 8.33], [-8.59, 5.41, 8.33], [-6.48, 6.6, 9.69], [-7.0, 3.3, 9.69], [-10.08, 6.6, 10.54], [-9.39, 3.3, 10.54], [-7.47, 3.3, 11.76], [-0.02, 6.61, 11.76], [-8.99, 6.6, 11.76], [-10.47, 3.3, 11.76], [-7.92, 5.38, 11.76], [-11.54, 4.52, 11.76], [-7.92, 1.22, 11.76], [-11.54, 2.08, 11.76], [-9.41, 3.3, 12.98], [-10.06, 0.0, 12.98], [-7.06, 3.3, 13.84], [-6.41, 0.0, 13.84], [-10.48, 0.0, 15.06], [-8.98, 3.3, 15.06], [0.0, 3.3, 15.06], [-7.49, 0.0, 15.06], [-10.91, 2.08, 15.06], [-8.56, 1.22, 15.06], [-10.91, 4.52, 15.06], [-8.56, 5.39, 15.06], [-6.41, 0.0, 16.28], [-7.06, 3.3, 16.28], [-10.06, 0.0, 17.15], [-9.41, 3.3, 17.15], [-7.49, 3.3, 18.37], [0.0, 0.0, 18.37], [-8.98, 0.0, 18.37], [-10.48, 3.3, 18.37], [-7.91, 5.39, 18.37], [-11.56, 4.52, 18.37], [-7.91, 1.22, 18.37], [-11.56, 2.08, 18.37], [-9.41, 3.3, 19.58], [-10.06, 0.0, 19.58], [-7.06, 3.3, 20.45], [-6.41, 0.0, 20.45], [-10.5, 0.01, 21.66], [-8.98, 3.31, 21.68], [-0.0, 3.31, 21.68], [-7.51, 6.6, 21.65], [-10.89, 2.1, 21.67], [-8.57, 1.22, 21.66], [-10.91, 4.53, 21.67], [-8.58, 5.39, 21.65], [-6.44, 6.54, 22.86], [-7.02, 3.31, 22.92], [-10.1, 6.55, 23.76], [-9.42, 3.36, 23.78], [-7.47, 3.25, 25.07], [-0.03, 0.02, 24.94], [-9.02, 0.03, 24.95], [-10.42, 3.3, 25.04], [-7.98, 5.39, 25.21], [-11.43, 4.56, 25.19], [-7.93, 1.2, 24.7], [-11.54, 2.1, 25.13], [-9.35, 3.05, 26.26], [-10.03, 0.11, 26.26], [-2.57, 5.77, 37.54], [-5.91, 5.77, 37.09], [-3.84, 4.13, 35.31], [-7.12, 4.12, 34.8], [-5.24, 5.78, 32.85], [-2.5, 4.13, 32.41], [-6.65, 4.16, 30.41], [-3.87, 5.75, 30.11], [-2.17, 3.89, 28.17], [-5.15, 4.8, 27.6], [-8.56, 0.82, 37.54], [-11.9, 0.82, 37.09], [-9.83, 5.78, 35.31], [-1.13, 5.78, 34.8], [-11.23, 0.83, 32.85], [-8.49, 5.78, 32.41], [-0.63, 5.82, 30.39], [-9.86, 0.86, 30.11], [-7.98, 6.12, 27.87], [-11.39, 5.23, 27.59], [-2.57, 2.47, 37.54], [-5.91, 2.47, 37.09], [-3.84, 0.83, 35.31], [-7.12, 0.82, 34.8], [-5.24, 2.48, 32.85], [-2.5, 0.83, 32.41], [-6.62, 0.79, 30.39], [-3.91, 2.41, 30.04], [-1.99, 0.48, 27.87], [-5.4, 1.38, 27.59], [-8.56, 4.12, 37.54], [-11.9, 4.12, 37.09], [-9.83, 2.48, 35.31], [-1.13, 2.47, 34.8], [-11.23, 4.13, 32.85], [-8.49, 2.48, 32.41], [-0.66, 2.45, 30.41], [-9.9, 4.2, 30.04], [-8.16, 2.71, 28.17], [-11.14, 1.8, 27.6]], "largest_force_eV_per_A": 0.071}, "run_times": ["structure search with the learned potential PET-MAD and D3 (184 atoms): 568 s on 16 vCPUs (AMD EPYC).", "r²SCAN+rVV10 potentials and edges of a bulk crystal in our DFT code (12 atoms): 5 s on 16 vCPUs (AMD EPYC).", "HSE06 band edges of a bulk crystal in our DFT code (12 atoms): 9 s on 16 vCPUs (AMD EPYC).", "r²SCAN+rVV10 relaxation of a slab in our DFT code, 3 runs (40 to 184 atoms): 102 to 666 s each on 16 vCPUs (AMD EPYC, Intel Xeon).", "r²SCAN+rVV10 single point of a slab in our DFT code (184 atoms): 304 s on 60 vCPUs (Intel Xeon).", "r²SCAN+rVV10 single point of a slab in our DFT code, 2 runs (40 to 144 atoms): 51 to 212 s each on 16 vCPUs (AMD EPYC, Intel Xeon)."]}